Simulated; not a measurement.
{"property": "cleavage with guests", "host": "Rh", "host_structure": "fcc", "plane": "(1 1 1)", "guest": "C between sites", "coverage": "4.0 per nm², which is 1 in 4 of the plane's own cells", "series": ["The cleavage of fcc Rh on (1 1 1), with guests between sites, 1 in 4 cells", "The cleavage of fcc Rh on (1 1 1), with C between sites"], "definition": "The guests lie in an ordered sheet at the cut. The work of separation is the energy to part the crystal at a cut, per unit area, and so is the sum of the two new faces' energies. The rigid one moves the two sides apart with no atom relaxed, and the traction is its slope with the opening. The relaxed work's change for each guest is the guest's energy on the new face less that in the crystal, which is the segregation energy in Rice and Wang's theory of embrittlement. A negative one weakens the crystal. The number of guests is fixed, as in a fast fracture, and every cell is neutral. The relaxed work takes them from their lowest form in the crystal to their lowest on a face, and the rigid one parts the crystal as it has relaxed around them. The rigid values are those of one cut. The cut one layer further along, or one that leaves the guests on the other half, can be weaker. Other defects of the same atoms in the crystal, such as a guest on a host atom's site, with that atom pushed out, weren't searched, and may be lower. The z axis is the plane's normal, so a slab's upper face is (1 1 1).", "method": "r²SCAN in VASP 6.6.1 (a patched build), on 28 sites that are 15.4 Å thick, in a cell of 5.37 × 5.37 Å at 60°, with about 12.5 Å of vacuum once they're apart. The learned potential PET-MAD ranked the plane's cuts, of which r²SCAN's lowest was taken, and searched the clean faces for a reconstruction in this cell. It then relaxed the guest from a grid over the faces and from just under them, and from the crystal's empty spheres near the cut, in 134 relaxations. r²SCAN relaxed the lowest forms, and every value and structure here is DFT's. In the crystal the plane's lattice and the cell's lean were held, and its height relaxed on the coarser mesh, so the traction at no opening isn't quite zero. Moments were tried with the guest in the crystal and on a face. In the guest's relaxations, the host's own atoms were given moments only on a face whose clean form has some. Proposed forms in which a layer peels off, or a whole dense plane of a clean face slides onto other sites, were left out, since in a metastable crystal they begin another phase. The slab's middle, with 4 of its atoms, was held as in the crystal. The rest was relaxed on 25 k-points, and the energy is on 75 k-points, with Methfessel–Paxton smearing of 0.16 eV and, where its faces differ, a dipole correction. A relaxation had that only if the slab has a gap and its two vacuum levels differ by over 1 eV. The closed cell has the same points in the plane, and its cut was opened by lengthening its third vector, with fewer points along that as it opens, which can move the curve's tail by up to 3% of the work. All values are from plane waves to 600 eV and the PAW datasets Rh_sv_GW and C_GW_new. Stresses were corrected for the basis's Pulay stress. Moments, parallel on each face, were tried on any d elements among the atoms that lose bonds. A magnetic state is given if it's over 4 meV lower, so where moments are just setting in, a traction can be too high by a few per cent of the peak. PBEsol, RPBE and r²SCAN+rVV10 repeated the key energies, and the traction at r²SCAN's peak, as single points on its structures, strained to their own lattices, but for r²SCAN+rVV10, which is on r²SCAN's. The other functionals had the starting moments of r²SCAN's magnetic states, and tried no others. Bader's charges are from critic2. Neighbours are listed out to 3.28 Å, or to 1.22 times the nearest one's distance if that is more, and gaps are those on the k-mesh. There is no spin–orbit coupling, zero-point motion or temperature.", "known_errors": "Values of this sort haven't been checked against measurements. In a few tests, a finer k-mesh, a thicker slab or single points in a second code, our DFT code, moved a guest's change in the relaxed work by about 0.01 eV, or under 1% of its cell's work. A harder search of 9 random cases moved none by over 0.01 eV. Those forms are included, but a face, or a guest on a site, may have a lower one too. The changes in the rigid work and the traction depend far more on the guest's form, and on how it lies to the cut: with N in AlN, two equally low forms give the first as 0.0 and −1.0 eV. ", "doubts": ["Some of these results are doubtful; see the notes after them."], "change_in_the_relaxed_work_eV_per_guest": {"r2SCAN": -0.74, "PBEsol": -0.63, "RPBE": -0.63, "r2SCAN+rVV10": -0.74}, "agreement_on_that_change": "The methods agree on the sign. They span 0.11 eV, or 16% of their mean size.", "change_in_the_relaxed_work_percent": {"r2SCAN": -10.5, "PBEsol": -8.4, "RPBE": -10.7, "r2SCAN+rVV10": -9.0}, "change_in_the_rigid_work_eV_per_guest": {"r2SCAN": -0.39, "PBEsol": -0.3, "RPBE": -0.23, "r2SCAN+rVV10": -0.39}, "change_in_the_peak_traction_percent": {"r2SCAN": 0.5, "PBEsol": 2.1, "RPBE": 4.6, "r2SCAN+rVV10": 0.1}, "agreement_on_the_traction's_change": "A method is within 1.5 percentage points of zero, so the sign is unsure. The methods span 4.5 percentage points, or 247% of their mean size.", "relaxed_work_of_separation_J_per_m2": {"with_guests": {"r2SCAN": 4.07, "PBEsol": 4.5, "RPBE": 3.26, "r2SCAN+rVV10": 4.84}, "clean": {"r2SCAN": 4.54, "PBEsol": 4.91, "RPBE": 3.65, "r2SCAN+rVV10": 5.32}}, "peak_traction_GPa": {"with_guests": {"r2SCAN": 34.7, "PBEsol": 38.6, "RPBE": 31.2, "r2SCAN+rVV10": 37.1}, "clean": {"r2SCAN": 34.5, "PBEsol": 37.8, "RPBE": 29.8, "r2SCAN+rVV10": 37.1}}, "cut": {"bonds_broken_in_the_cell": "12 Rh–Rh of 2.69 Å", "outermost_atoms": "4 Rh on both faces", "gap_between_its_atomic_planes_ang": 2.19}, "perfect_crystal_r2SCAN": {"space_group": "Fm-3m (225)", "conventional_cell_to_which_the_indices_refer": {"a_ang": 3.8}, "atoms": [{"element": "Rh", "neighbours_ang": "12 Rh at 2.687", "bader_charge_e": 0.0}]}, "guest_in_the_crystal_r2SCAN": {"distance_from_the_cut's_middle_ang": 0.0, "neighbours_ang": "6 Rh at 2.000", "bader_charge_e": -0.56, "expansion_along_the_normal_on_the_coarser_mesh_ang": 0.23, "that_on_the_finer_mesh_estimated_from_its_remaining_stress_ang": 0.21, "starts_on_the_coarser_mesh": [{"start": "one of the search's", "ended": "as the one given"}, {"start": "a shake of the best", "energy_eV": 0.0}], "structure": {"cell_ang": [[5.374, 0.0, 0.0], [2.687, 4.654, 0.0], [-2.687, -1.551, 15.588]], "atoms_ang": ["Rh 1.391 0.765 1.200", "Rh 2.692 1.574 3.398", "Rh 4.035 2.341 5.597", "Rh 5.379 3.117 7.795", "Rh 6.723 3.892 9.993", "Rh 8.066 4.659 12.192", "Rh 9.368 5.468 14.389", "Rh 2.692 3.117 1.180", "Rh 4.028 3.888 3.398", "Rh 5.379 4.668 5.592", "Rh 6.723 5.444 7.795", "Rh 8.066 6.219 9.997", "Rh 9.418 7.000 12.192", "Rh 10.753 7.771 14.410", "Rh 3.993 0.765 1.200", "Rh 5.379 1.565 3.431", "Rh 6.723 2.341 5.597", "Rh 8.066 3.117 7.795", "Rh 9.410 3.892 9.993", "Rh 10.753 4.668 12.159", "Rh 12.139 5.468 14.389", "Rh 5.379 3.165 1.200", "Rh 6.731 3.888 3.398", "Rh 8.066 4.668 5.597", "Rh 9.410 5.444 7.795", "Rh 10.753 6.220 9.993", "Rh 12.089 7.000 12.192", "Rh 13.441 7.722 14.389", "C 5.379 1.565 0.001"]}}, "guest_on_a_face_r2SCAN": {"face": "upper", "height_over_the_host's_outermost_atom_ang": 1.0, "neighbours_ang": "3 Rh at 1.884, 1 Rh at 3.259", "bader_charge_e": -0.37, "work_function_eV": {"upper_face": 5.66, "lower_face": 5.14}, "starts_on_the_coarser_mesh": [{"start": "one of the search's", "ended": "as the one given"}, {"start": "one of the search's", "energy_eV": 0.29, "face": "upper", "height_over_the_host's_outermost_atom_ang": 0.99, "neighbours_ang": "3 Rh at 1.886"}, {"start": "one of the search's", "energy_eV": 0.64, "face": "upper", "height_over_the_host's_outermost_atom_ang": -1.15, "neighbours_ang": "3 Rh at 1.967, 3 Rh at 2.043, 3 Rh at 3.252"}, {"start": "a shake of the best", "energy_eV": 0.0}], "structure": {"cell_ang": [[5.374, 0.0, 0.0], [2.687, 4.654, 0.0], [0.0, 0.0, 25.7]], "atoms_ang": ["Rh 1.344 0.776 6.301", "Rh 2.689 1.550 8.443", "Rh 4.031 2.329 10.626", "Rh 5.375 3.103 12.832", "Rh 6.718 3.873 15.026", "Rh 8.055 4.658 17.221", "Rh 9.405 5.382 19.458", "Rh 2.688 3.103 6.301", "Rh 4.031 3.879 8.448", "Rh 5.373 4.654 10.626", "Rh 6.718 5.430 12.832", "Rh 8.067 6.209 15.026", "Rh 9.405 6.981 17.194", "Rh 10.791 7.781 19.458", "Rh 4.031 0.776 6.302", "Rh 5.373 1.550 8.443", "Rh 6.718 2.327 10.617", "Rh 8.062 3.103 12.832", "Rh 9.405 3.879 15.056", "Rh 10.756 4.658 17.221", "Rh 12.093 5.430 19.344", "Rh 5.375 3.103 6.301", "Rh 6.718 3.881 8.443", "Rh 8.063 4.654 10.626", "Rh 9.405 5.430 12.832", "Rh 10.744 6.209 15.026", "Rh 12.093 6.974 17.221", "Rh 13.394 7.781 19.458", "C 1.344 2.327 20.453"]}}, "clean_slab_r2SCAN": {"work_function_eV": 5.12, "largest_move_from_the_crystal's_sites_ang": 0.05}, "rigid_opening_with_guests_r2SCAN": {"columns": ["opening_ang", "energy_J_per_m2", "traction_GPa", "largest_moment_muB"], "rows": ["0 | 0.0 | 0.97 | –", "0.25 | 0.429 | 28.6 | –", "0.45 | 1.078 | 34.6 | –", "0.49 | 1.216 | 34.7 | –", "0.65 | 1.76 | 33.0 | –", "0.9 | 2.511 | 26.7 | –", "1.4 | 3.484 | 13.3 | 0.48", "2.2 | 4.09 | 3.85 | 0.53", "apart | 4.345 | – | 0.57"]}, "rigid_opening_clean_r2SCAN": {"columns": ["opening_ang", "energy_J_per_m2", "traction_GPa"], "rows": ["0 | 0.0 | 0.17", "0.25 | 0.437 | 29.2", "0.45 | 1.093 | 34.5", "0.65 | 1.77 | 32.6", "0.9 | 2.513 | 26.8", "1.4 | 3.545 | 15.1", "2.2 | 4.276 | 4.88", "apart | 4.594 | –"]}, "notes_on_the_results": {"doubts": ["From either of two starts, a single point for PBEsol's value kept under half the moments of the state that it repeats, so it may be another magnetic state's.", "From either of two starts, a single point for RPBE's value kept under half the moments of the state that it repeats, so it may be another magnetic state's.", "r²SCAN gave the host's atoms at the faces moments of up to 0.57 μB, though the crystal isn't a magnet. It tends to overstate metals' magnetism."]}, "run_times": ["r²SCAN relaxation of the crystal, in VASP (1 atoms): 168 s on 16 vCPUs (AMD EPYC).", "a search of cuts and their faces on the learned potential PET-MAD (7 atoms): 60 s on 16 vCPUs (Intel Xeon).", "r²SCAN relaxation of a slab, in VASP (7 atoms): 399 s on 16 vCPUs (AMD EPYC).", "r²SCAN trial of moments, in VASP (7 atoms): 632 s on 16 vCPUs (AMD EPYC).", "r²SCAN relaxation of a slab, from a shake, in VASP (7 atoms): 745 s on 16 vCPUs (AMD EPYC).", "a search of faces in a wider cell on the learned potential PET-MAD (28 atoms): 215 s on 16 vCPUs (AMD EPYC).", "r²SCAN relaxation of a slab, in VASP, 4 runs (28 to 29 atoms): 482 to 1,554 s each on 32 vCPUs (AMD EPYC, Intel Xeon).", "r²SCAN trial of moments, in VASP, 3 runs (28 to 29 atoms): 919 to 1,344 s each on 32 vCPUs (AMD EPYC).", "r²SCAN relaxation of a slab, from a shake, in VASP, 2 runs (28 to 29 atoms): 4,384 to 6,677 s each on 32 vCPUs (AMD EPYC).", "a search of a guest's sites on the learned potential PET-MAD (28 atoms): 68 s on 16 vCPUs (AMD EPYC).", "r²SCAN single point of the closed cell, in VASP, 3 runs (28 to 29 atoms): 384 to 978 s each on 32 vCPUs (AMD EPYC, Intel Xeon).", "r²SCAN single point of a slab, in VASP, 5 runs (28 to 29 atoms): 1,616 to 6,979 s each on 32 vCPUs (AMD EPYC, Intel Xeon).", "r²SCAN single point of a partly opened cut, in VASP, 13 runs (28 to 29 atoms): 842 to 9,644 s each on 32 vCPUs (AMD EPYC, Intel Xeon).", "PBEsol relaxation of the crystal, in VASP (1 atoms): 27 s on 16 vCPUs (AMD EPYC).", "PBEsol single point of the closed cell, in VASP, 2 runs (28 to 29 atoms): 501 to 557 s each on 32 vCPUs (AMD EPYC, Intel Xeon).", "PBEsol single point of a slab, in VASP, 5 runs (28 to 29 atoms): 475 to 2,771 s each on 32 vCPUs (AMD EPYC, Intel Xeon).", "PBEsol single point of a partly opened cut, in VASP, 2 runs (28 to 29 atoms): 564 to 566 s each on 32 vCPUs (AMD EPYC, Intel Xeon).", "RPBE relaxation of the crystal, in VASP (1 atoms): 35 s on 16 vCPUs (AMD EPYC).", "RPBE single point of the closed cell, in VASP, 2 runs (28 to 29 atoms): 401 to 556 s each on 32 vCPUs (AMD EPYC, Intel Xeon).", "RPBE single point of a slab, in VASP, 5 runs (28 to 29 atoms): 646 to 3,363 s each on 32 vCPUs (AMD EPYC, Intel Xeon).", "RPBE single point of a partly opened cut, in VASP, 2 runs (28 to 29 atoms): 758 to 1,001 s each on 32 vCPUs (AMD EPYC).", "r²SCAN+rVV10 single point of the closed cell, in VASP, 2 runs (28 to 29 atoms): 573 to 1,087 s each on 32 vCPUs (AMD EPYC).", "r²SCAN+rVV10 single point of a slab, in VASP, 4 runs (28 to 29 atoms): 882 to 3,382 s each on 32 vCPUs (AMD EPYC, Intel Xeon).", "r²SCAN+rVV10 single point of a partly opened cut, in VASP, 2 runs (28 to 29 atoms): 1,178 to 1,180 s each on 32 vCPUs (AMD EPYC).", "a search of a guest's sites under the faces on the learned potential PET-MAD (28 atoms): 32 s on 16 vCPUs (AMD EPYC).", "a search of a guest's sites in the crystal on the learned potential PET-MAD (28 atoms): 112 s on 16 vCPUs (AMD EPYC).", "r²SCAN relaxation of the crystal with its guest, in VASP (29 atoms): 909 s on 32 vCPUs (AMD EPYC).", "r²SCAN relaxation of the crystal with its guest, from a shake, in VASP (29 atoms): 4,362 s on 32 vCPUs (Intel Xeon)."]}